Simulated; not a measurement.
{"formula": "CaCu2F12", "space_group": "P-4m2", "property": "orbital make-up of the electronic states", "method": {"name": "r²SCAN+rVV10, with Löwdin's projections of the states", "program": "our DFT code", "known_error": "In our tests on 61 crystals, our DFT code and VASP agreed within 0.05 eV on a centre and 1 point on a share nine times in ten, but another choice of orbitals often changes a share by 10 to 60% of itself, and typically moves a centre by 0.1 eV, or by 0.3 for an early metal's d and 0.7 for a metal's p."}, "notes": ["Our DFT code projects the states on free atoms' orbitals, made orthogonal by Löwdin's method, and our own script averages over energy, so counts and shares are approximate.", "A shell's centre is the mean energy of the middle 80% of its filled states, over all its element's atoms, and its marks are the means around their 10% and 90% points. Its count includes its share of the bonds, so a formally empty shell has one too.", "What a shell has below the lowest energy that is counted, as in the 2s bands of N, O and F, is left out, so its count can be short.", "Energies are from the valence-band top, and states are counted down to −12 eV. A shell may have gaps between its marks, so its centre is a mean and needn't be a level. Weight in a distant band can pull a mark far out, and the centre too.", "The shares of the highest filled and the lowest empty state are means over any states that are degenerate with them. Those within 0.3 eV can differ, since a flatter band nearby can outweigh that state.", "The rest of the states lies in shells that aren't named, such as most elements' outer s, or in no orbital, as between the atoms. Most metals' empty p shells aren't projected on, so their neighbours' counts and shares take in part of that weight.", "The empty d shell of Ca is projected on for the shares, and not for the counts.", "The d shell of Ca is wide enough to take in part of the neighbours' states, so its weight in the filled states can be too high.", "The remaining notes are on the crystal's structure and ground state.", "In our tests on oxides and fluorides of Cu or Ag that is beyond divalent, the gap in r²SCAN+rVV10 was typically 45 to 65% narrower than HSE06's, which may itself be too wide."], "values": {"filled_shells": {"Cu 3d": {"electrons_per_atom": 8.4, "centre_eV": -4.99, "lower_mark_eV": -5.7, "upper_mark_eV": -1.7}, "F 2p": {"electrons_per_atom": 5.4, "centre_eV": -1.69, "lower_mark_eV": -4.6, "upper_mark_eV": -0.4}}, "shares_within_0.3_eV_of_the_valence_band_top_percent": {"F 2p": 97, "Cu 3d": 3}, "shares_within_0.3_eV_of_the_conduction_band_bottom_percent": {"F 2p": 61, "Cu 3d": 36, "the rest": 3}, "shares_of_the_highest_filled_state_percent": {"F 2p": 99, "Cu 3d": 1}, "shares_of_the_lowest_empty_state_percent": {"F 2p": 57, "Cu 3d": 39, "the rest": 4}}, "structure": {"cell": {"a": 5.681, "c": 6.094}, "sites": [["Ca", "1a", 0, 0, 0], ["Cu", "2g", 0, 0.5, 0.2513], ["F", "2g", 0, 0.5, 0.5362], ["F", "2g", 0, 0.5, 0.9607], ["F", "8l", 0.211, 0.2721, 0.2427]], "relaxed_in": "r²SCAN+rVV10", "starting_structure": "a guess, made by putting other elements into another crystal's structure, and relaxing or resizing it with learned potentials"}, "ground_state": {"method": "r²SCAN+rVV10", "program": "our DFT code", "energy_above_hull_meV_per_atom": 150, "magnetic_order": "none"}, "run_times": {"this_property": ["Our DFT code, r²SCAN+rVV10 single point with density of states, 2 runs (15 atoms, 5×5×5 k-mesh, 900-point k-mesh for the density of states): 18 to 26 s each on 16 vCPUs (AMD EPYC).", "Of these, the runs added for the analysis of the shells (methods run: r²SCAN+rVV10) used 4.8 vCPU-minutes.", "Of these, the runs added for the analysis of the band edges (methods run: r²SCAN+rVV10) used 6.9 vCPU-minutes.", "A calculation may also rest on runs that weren't added for it."]}}